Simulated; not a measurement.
{"series": "Pairs of In on a site of Si with a defect between the sites in silicon, at the charge +1", "what_changes": "the partner", "about": "These values are gathered from the members' own records, and the series may have further members that aren't given here. A pair of members is compared in the methods that have both. The methods disagree on it if two put it in opposite orders, each by more than any stated margin, and it's otherwise too close to tell if one is within that margin. Signs are counted likewise. A percentage is null where the mean size is within the margin. Agreement between methods doesn't show that they're right.", "quantities": [{"quantity": "the relaxation volume with the Fermi level tied to the conduction band's edge, in Å³", "methods_and_checks": ["Plane-wave PAW DFT, from supercells' stresses, with each method on its own lattice. Against measurements, and as a share of their mean size, HSE06 missed the volumes of 12 dopants in Si, Ge, GaAs and diamond by 20% on average, the pressure shifts of 16 levels in Si, Ge, GaAs and InP by 19%, and the traceless dipoles of 6 defects in Si and diamond by 26%, with every clear sign right. Most of those levels' shifts are largely the band's own. No other host was checked, and so no oxide or nitride."], "members": [{"member": "an interstitial Cr", "HSE06": 15.8, "DD-r²SCAN": 15.4, "r²SCAN": 14.7}, {"member": "an interstitial Fe", "HSE06": 15.5, "DD-r²SCAN": 14.3, "r²SCAN": 13.2}, {"member": "an interstitial Ni", "HSE06": 14.5, "DD-r²SCAN": 14.3, "r²SCAN": 14.4}, {"member": "an interstitial Si", "HSE06": 18.1, "DD-r²SCAN": 18.0, "r²SCAN": 17.9}], "agreement": {"margin": 0.7, "all methods": {"on_each_member's_sign": {"agree": 4, "disagree": 0}, "on_each_pair's_order": {"agree": 3, "disagree": 1, "too_close_to_tell": 2}}, "DD-r²SCAN against HSE06": {"on_each_member's_sign": {"agree": 4, "disagree": 0}, "on_each_pair's_order": {"agree": 4, "disagree": 0, "too_close_to_tell": 2}, "mean_difference": -0.475, "mean_absolute_difference_as_percent_of_the_mean_size": 3.0, "mean_absolute_difference_in_changes_between_members_as_percent_of_their_mean_size": 31.5}, "r²SCAN against HSE06": {"on_each_member's_sign": {"agree": 4, "disagree": 0}, "on_each_pair's_order": {"agree": 3, "disagree": 1, "too_close_to_tell": 2}, "mean_difference": -0.925, "mean_absolute_difference_as_percent_of_the_mean_size": 5.8, "mean_absolute_difference_in_changes_between_members_as_percent_of_their_mean_size": 67.6}}}]}